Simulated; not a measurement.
{"title": "Diffusion of Ag through MoSi₂, as an interstitial", "series": ["Ag in silicides, between the sites", "Guests in MoSi₂, between the sites"], "method": "Plane-wave PAW DFT in our DFT code, in a neutral periodic cell of the ideal crystal, of fixed size, at 0 K, with no zero-point energy or spin–orbit coupling. The learned potential PET-OMat-S 1.0 proposed starting structures, and gives none of the values. r²SCAN relaxed them with quicker settings: a 2×2×2 k-mesh, a smearing of 0.2 eV, coarser grids, larger cores for a host's late metals, and plane waves that fade out around 390 eV. r²SCAN's energies are single points at those structures, on a 5×5×5 mesh (interpolated from a coarser one) with that cutoff at 450 eV and a search for lower electronic and magnetic states, and are extrapolated from a smearing of 0.1 eV to none. PBEsol, RPBE and optB86b-vdW gave single points on the coarse mesh, with spin only where r²SCAN has moments and with those structures stretched to each one's own lattice, and take r²SCAN's correction for the mesh.", "search": "The potential found 7 forms and tried 45 paths between them. r²SCAN then made 10 relaxations, screened the saddles that could matter by single points, and made 7 climbing-image elastic bands, from bent starts. No saddle's vibrations were calculated. The search lets the guest push out a host atom that stays near, but adds no other defect to the ideal crystal. This is diffusion through the perfect lattice, while in a real film grain boundaries are often much faster.", "definitions": "The migration barrier is the highest saddle of the lowest path found on which the guest can travel without end, over the defect's lowest form. The highest saddle over the guest's own element is the solution energy plus the barrier. The guest comes from face-centred cubic Ag. A relaxation volume is by how much the defect would swell the crystal at a fixed shape (which the bulk modulus also assumes), and directions are on the conventional cell's three axes.", "known_errors": "Interstitials' barriers in compounds haven't been checked against measurements. In tests, a final mesh 1.6 times as dense moved 9 barriers by 0.01 eV on average (0.4% of their size, and 0.03 eV at most), and 21 vacancies' formation energies by 0.03 eV on average (1.4% of their size, and 0.13 eV at most). Cells of twice the size moved 14 barriers by 0.09 eV on average (3.0% of their size, and 0.39 eV at most), and 12 vacancies' formation energies by 0.07 eV on average (2.3% of their size, and 0.29 eV at most). VASP in our DFT code's place moved 7 barriers by 0.01 eV on average (0.3% of their size, and 0.02 eV at most), and 4 vacancies' formation energies by 0.01 eV on average (0.3% of their size, and 0.02 eV at most). The search can miss a lower path or form. Of 53 routes that a test searched again, twice as hard and with other potentials, 4 ended with a saddle or a resting form over 0.1 eV lower, and 2 with one that much higher, by up to 23% of the barrier. ", "host": {"name": "MoSi₂", "structure": "tetragonal MoSi₂ type", "space_group": "I4/mmm (139)", "r²SCAN lattice constants, Å": [3.202, 3.202, 7.819], "r²SCAN bulk modulus, GPa": 219, "supercell": "192 sites, at least 15.01 Å from their images", "formation energy, eV per atom": {"r²SCAN": -0.47, "PBEsol": -0.6, "RPBE": -0.46, "optB86b-vdW": -0.46}, "r²SCAN mean Bader charges, e": {"Mo": 0.15, "Si": -0.08}, "r²SCAN chemical potentials, in eV from the pure elements'": {"Mo-rich": {"Mo": 0.0, "Si": -0.71}, "Si-rich": {"Mo": -1.41, "Si": 0.0}}}, "values": {"migration barrier, eV": {"r²SCAN": 2.53, "PBEsol": 2.63, "RPBE": 2.38, "optB86b-vdW": 2.47}, "solution energy, eV": {"r²SCAN": 6.69, "PBEsol": 6.39, "RPBE": 6.39, "optB86b-vdW": 6.2}, "highest saddle over the guest's own element, eV": {"r²SCAN": 9.22, "PBEsol": 9.02, "RPBE": 8.78, "optB86b-vdW": 8.67}, "directions": "That barrier is for travel within the (0 0 1) plane or any equivalent.", "migration barrier in all three dimensions, eV": {"r²SCAN": 3.23, "PBEsol": 3.29, "RPBE": 3.02, "optB86b-vdW": 3.08}, "agreement": "r²SCAN, PBEsol, RPBE and optB86b-vdW put the migration barrier from 2.38 to 2.63 eV, a spread of 10% of r²SCAN's value."}, "rates": {"about": "Each is log₁₀ of a rate in s⁻¹, as ν exp(−E/kT) with that functional's energy. ν is 5.3 THz, the frequency in a sine-shaped well of the limiting hop's r²SCAN height, length and mass. That leaves out the entropy and the number of equivalent hops, which can add two or more decades, and an error of 0.1 eV is 0.75 decades at 400 °C.", "one interstitial's passages over the highest saddle": {"100 °C": {"r²SCAN": -21.5, "PBEsol": -22.7, "RPBE": -19.5, "optB86b-vdW": -20.7}, "400 °C": {"r²SCAN": -6.3, "PBEsol": -6.9, "RPBE": -5.1, "optB86b-vdW": -5.8}, "800 °C": {"r²SCAN": 0.8, "PBEsol": 0.4, "RPBE": 1.5, "optB86b-vdW": 1.1}}}, "the lowest form, in r²SCAN": {"form": "The guest lies off the sites, 1.73 Å from the nearest.", "guest's nearest atoms' distances, Å": {"Si": [2.21, 2.21, 2.21, 2.21], "Mo": [2.65, 2.65, 2.65, 2.65]}, "guest's Bader charge, e": -1.86, "guest's Bader volume, Å³": 17.4, "guest's moment, μB": 0.0, "relaxation volume, Å³": 26.8, "atoms around the guest (x y z from it, Å)": "Si 0.00 2.10 0.69; Si 0.00 -2.10 0.69; Si -2.10 0.00 -0.69; Si 2.10 0.00 -0.69; Mo 0.00 -1.70 -2.03; Mo 0.00 1.70 -2.03; Mo 1.70 0.00 2.03; Mo -1.70 0.00 2.03"}, "the highest saddle, in r²SCAN": {"on a hop in which": "an atom of Si moves 1.85 Å and the guest moves 1.79 Å", "guest's nearest atoms' distances, Å": {"Si": [2.19, 2.19, 2.37, 2.39], "Mo": [2.49, 2.64, 2.7]}, "guest's moment, μB": 0.0, "relaxation volume, Å³": 31.2, "atoms around the guest (x y z from it, Å)": "Si -0.54 -1.89 -0.96; Si 1.30 1.75 -0.11; Si -2.30 0.24 0.50; Si -0.77 2.02 -1.01; Mo -0.53 -1.54 1.89; Mo 1.26 0.28 -2.31; Mo -0.48 1.95 1.79; Mo -2.09 0.24 -2.20; Si 2.70 -1.34 -0.89; Si 1.13 0.22 2.93; Si 1.18 -2.96 0.49"}, "path": {"about": "Energies here are r²SCAN's with the quicker settings, over form A, which is the lowest with the final ones. These hops can be repeated without end, and each round advances the guest by 3.2 Å along [0 1 0] on average.", "forms": {"A": {"energy, eV": 0.0, "form": "The guest lies off the sites, 1.73 Å from the nearest."}, "B": {"energy, eV": 0.5, "form": "The guest is on a site of Si, 0.44 Å from its centre. An atom of Si (2.2 Å from the guest) lies off the sites, 2.17 Å from an atom of Si."}}, "hops": [{"from": "A", "to": "B", "in which": "an atom of Si moves 1.85 Å and the guest moves 1.79 Å", "top, eV": 2.53}, {"from": "B", "to": "A", "in which": "an atom of Si moves 1.85 Å and the guest moves 1.79 Å", "top, eV": 2.53}]}, "run_times": ["r²SCAN relaxation of the perfect supercell, in our DFT code (192 atoms): 129 s on 16 vCPUs (AMD EPYC).", "r²SCAN single points at the full cutoff, on the fine mesh with a search for lower electronic states, and on the coarse mesh, in our DFT code, 4 runs (192 to 193 atoms): 718 to 996 s each on 32 vCPUs (AMD EPYC, Intel Xeon).", "single points in PBEsol, RPBE, optB86b-vdW, in our DFT code, 2 runs (192 to 193 atoms): 216 to 1,186 s each on 8 vCPUs (AMD EPYC).", "relaxations of a reference crystal or molecule in each functional, in our DFT code, 8 runs (1 to 8 atoms): 5 to 59 s each on 8 vCPUs (AMD EPYC, Intel Xeon).", "a search for forms and paths with the learned potential PET-OMat-S 1.0, which only proposes structures (193 atoms): 766 s on 8 vCPUs (AMD EPYC).", "a stretch of the search for the lowest path, which is many r²SCAN relaxations and elastic bands, in our DFT code, 3 runs (193 atoms): 1,988 to 2,821 s each on 16 vCPUs (AMD EPYC, Intel Xeon)."]}